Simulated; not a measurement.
{"material": "P6/mmm YSi₂(11-20) on P-3m1 CaZn₂As₂(0001)", "family": "metals on semiconductors and insulators", "design": {"substrate": "CaZn2As2", "film": "YSi2 P6/mmm", "fit": 1}, "method": "One abrupt interface between two stoichiometric slabs in vacuum, at 0 K, with the film strained to the substrate. Indices are on the axes of each space group's standard setting. Each crystal was relaxed beforehand in r²SCAN+rVV10 in VASP. The learned potential PET-MAD ranked its faces and endings, and with D3 chose the arrangement, and but for magnetic metals and some other magnets set the film's thinning and inner displacements and each slab's far face, which DFT holds as they are. r²SCAN+rVV10 in our DFT code (PAW, 480 eV, dipole correction) relaxed up to 6 Å on each side of the interface, and the same atoms of each slab alone, for up to three pairs of endings. The values are those of the pair with the highest work of separation less the cost of its two cuts, which is the potential's less what the bare slabs gain in DFT. Band edges are those of the unstrained bulk crystals in HSE06, plus any spin–orbit shift from r²SCAN in VASP, lined up by the atoms' potentials in each slab's middle, and followed to the interface along any field there.", "check_against_measurements": {"summary": "The barriers were compared with published measurements on 249 pairs, whatever face was measured and with a pair's two barriers related by its measured gap, and were 0.45 eV off for electrons and 0.53 for holes (root mean square), with the largest misses on wide gaps. Their differences between two substrates under one metal beat predicting none, though for electrons only narrowly without the gaps of over 5 eV, but those between two metals on one substrate didn't: they were 0.44 eV off against 0.38, though 70% of those measured at 0.2 eV or more had the right sign. The works were compared with those of 62 pairs, mostly from liquid drops on ceramics or glass and then raised by 28% (the median by which the solid metals' calculated surface energies exceed their liquids' measured surface tensions), and were 0.76 J/m² too high on average, most of all on nitrides, SiC and diamond, and their differences were worse than predicting none (1.04 against 0.54 J/m²). The dipole is unchecked. Where two metals' barriers were calculated to differ by 0.65 eV or more, the measured difference was typically a third of that, so a ranking of metals is the calculation's, and may not hold in real contacts. The 25 electron barriers that were calculated at 0.6 eV or less, with 1.5 eV or more for holes, were 0.5 eV too low on average. About a fifth of the library was added after this comparison: most of its magnets, ordered alloys and semimetals, every crystal of over 24 atoms, and those with Pr, Nd or a noble gas. Eleven electron barriers with those metals, seven of them Cr's, were then 0.77 eV off, or 0.43 without Cr on BN, which was 2.2 eV too low. Three more were stopped unfinished.", "properties": {"electron barrier": {"bar": "missed, with an error in a change of substrate of 0.63 eV, against a bar of 0.40 and 1.31 for predicting no change", "least_change_taken_as_resolved": "0.65 eV"}, "hole barrier": {"bar": "missed, with an error in a change of substrate of 0.80 eV, against a bar of 0.40 and 1.71 for predicting no change", "least_change_taken_as_resolved": "0.8 eV"}}, "failed": {"a barrier's change between two metals on one substrate": "an error of 0.44 eV, against a bar of 0.40 and 0.38 for predicting no change", "work of separation": "an error in a change of 1.04 J/m², against a bar of 0.45 and 0.54 for predicting no change"}}, "known_limit": "Against measurements of liquid metals on crystals with a gap, this method's works of separation did worse than predicting no change. They are those of ideal, clean faces, and can be many times the measured ones, above all on diamond, SiC and nitrides.", "warnings": ["Nothing tests how far the two crystals would react in time, or whether this interface could be grown. Other faces, endings or oxygen contents can give very different values."], "substrate": {"formula": "CaZn2As2", "space_group": "P-3m1", "lattice_lengths_A": [4.134, 4.134, 6.963], "face": "(0001)", "cells_in_the_ending": 1, "outer_planes_before_relaxing": "Zn, As at 0.8 Å, Ca at 2.6 Å", "on_the_relaxed_bare_face": "each element's outermost atom lies at a depth of 0.0 Å for Zn, 0.4 Å for As and 2.3 Å for Ca", "hse06_gap_eV": 1.21, "r2scan_rvv10_gap_without_spin_orbit_coupling_eV": 0.89, "spin_orbit_coupling_included": true, "bare_ionisation_energy_eV": 4.57, "bare_electron_affinity_eV": 3.36}, "film": {"formula": "YSi2", "space_group": "P6/mmm", "lattice_lengths_A": [4.067, 4.067, 3.975], "face": "(11-20)", "cells_in_the_ending": 1, "outer_planes_before_relaxing": "YSi₂, YSi₂ at 2.0 Å", "on_the_relaxed_bare_face": "each element's outermost atom lies at a depth of 0.0 Å for Si and 0.3 Å for Y", "note": "The lattice lengths are the unstrained crystal's, and the bare levels the strained film's.", "bare_work_function_eV": 3.89}, "fit": "1 cell of YSi₂(11-20) on 2 of CaZn₂As₂(0001), with [0001] along [11-20], in 29.6 Å² and 58 atoms; the film is strained by +4.0% and +1.6% in the plane and −2.7% along its normal", "values": {"electron_barrier_eV": 1.07, "hole_barrier_eV": 0.15, "work_of_separation_J_per_m2": 1.33, "shortest_distance_across_A": 2.46, "interface_dipole_eV": -0.53}, "standard_errors": {}, "definitions": {"electron_barrier_eV": "The substrate's conduction edge less the Fermi level.", "hole_barrier_eV": "The Fermi level less the substrate's valence edge.", "work_of_separation_J_per_m2": "The energy to part the interface into two relaxed slabs, with the film still strained.", "shortest_distance_across_A": "The shortest distance between an atom of the substrate and one of the film.", "interface_dipole_eV": "How far joining raises the film's levels against the substrate's, from where a common vacuum level puts them."}, "search": ["the learned potential PET-MAD, with D3's dispersion, relaxed 32 placings, and has a work of separation of 1.52 J/m² for this one", "CaZn₂As₂ ends, before relaxing and in one cell of its face, in Zn, As at 0.8 Å, Ca at 2.6 Å", "YSi₂ ends, before relaxing and in one cell of its face, in YSi₂, YSi₂ at 2.0 Å"], "other_endings": [], "bonding": "shortest distance across 2.46 Å (Si–Zn, the film's atom first); contacts within 1.17 times their covalent radii and 0.7 Å of both atoms' shortest: Si–Zn 3.4 per nm² at 2.46 Å, Y–As 3.4 per nm² at 2.94 Å, Y–Zn 3.4 per nm² at 3.21 Å", "structure": {"cell_A": [[4.134, 0.0, 0.0], [0.0, 7.16, 0.0], [0.0, 0.0, 51.2]], "symbols": "Zn As Ca As Zn Zn As Ca As Zn Zn As Ca As Zn Zn As Ca As Zn Zn As Ca As Zn Zn As Ca As Zn Zn As Ca As Zn Zn As Ca As Zn Y Si Si Y Si Si Y Si Si Y Si Si Y Si Si Y Si Si", "substrate_atoms": 40, "positions_from_the_learned_potential_A": [[2.07, 1.19, 6.69], [4.13, 2.39, 7.07], [0.0, 0.0, 9.01], [2.07, 1.19, 10.81], [0.0, 2.39, 11.57], [2.07, 1.19, 13.39], [0.0, 2.39, 14.16], [0.0, 0.0, 15.96], [2.07, 1.19, 17.76], [0.0, 2.39, 18.54], [2.07, 1.19, 20.35], [0.0, 2.39, 21.12], [0.0, 0.0, 22.92], [2.07, 1.19, 24.73], [0.0, 2.39, 25.5], [2.07, 1.19, 27.31], [4.13, 2.39, 28.08], [4.13, 0.01, 29.87], [2.06, 1.17, 31.74], [4.13, 2.4, 32.41], [0.0, 4.77, 6.69], [2.06, 5.97, 7.07], [2.07, 3.58, 9.01], [4.13, 4.77, 10.81], [2.07, 5.97, 11.57], [0.0, 4.77, 13.39], [2.07, 5.97, 14.16], [2.07, 3.58, 15.96], [0.0, 4.77, 17.76], [2.07, 5.97, 18.54], [0.0, 4.77, 20.35], [2.07, 5.97, 21.12], [2.07, 3.58, 22.92], [0.0, 4.77, 24.73], [2.07, 5.97, 25.5], [0.0, 4.77, 27.31], [2.06, 5.97, 28.08], [2.06, 3.58, 29.89], [4.13, 4.78, 31.61], [2.06, 5.94, 32.57], [2.06, 4.65, 44.21], [4.13, 6.97, 44.5], [0.0, 2.32, 44.51], [2.06, 1.07, 42.52], [4.13, 3.43, 42.45], [4.13, 5.86, 42.44], [2.06, 4.64, 40.46], [0.0, 7.05, 40.46], [4.13, 2.23, 40.47], [2.06, 1.05, 38.51], [0.01, 3.49, 38.52], [4.12, 5.84, 38.49], [2.06, 4.66, 36.48], [4.13, 7.02, 36.48], [0.0, 2.25, 36.58], [2.07, 1.15, 34.67], [4.12, 3.48, 34.59], [0.01, 5.93, 34.33]], "relaxed_positions_A": [[2.07, 1.19, 6.69], [4.13, 2.39, 7.07], [0.0, 0.0, 9.01], [2.07, 1.19, 10.81], [0.0, 2.39, 11.57], [2.07, 1.19, 13.39], [0.0, 2.39, 14.16], [0.0, 0.0, 15.96], [2.07, 1.19, 17.76], [0.0, 2.39, 18.54], [2.07, 1.19, 20.35], [0.0, 2.39, 21.12], [0.0, 0.0, 22.92], [2.07, 1.19, 24.73], [0.0, 2.39, 25.5], [2.07, 1.19, 27.31], [4.13, 2.38, 28.08], [4.13, 0.01, 29.87], [2.07, 1.17, 31.78], [4.13, 2.42, 32.43], [0.0, 4.77, 6.69], [2.06, 5.97, 7.07], [2.07, 3.58, 9.01], [4.13, 4.77, 10.81], [2.07, 5.97, 11.57], [0.0, 4.77, 13.39], [2.07, 5.97, 14.16], [2.07, 3.58, 15.96], [0.0, 4.77, 17.76], [2.07, 5.97, 18.54], [0.0, 4.77, 20.35], [2.07, 5.97, 21.12], [2.07, 3.58, 22.92], [0.0, 4.77, 24.73], [2.07, 5.97, 25.5], [0.0, 4.77, 27.31], [2.07, 5.96, 28.07], [2.07, 3.58, 29.87], [4.13, 4.78, 31.62], [2.07, 5.91, 32.54], [2.06, 4.68, 44.29], [4.13, 6.99, 44.58], [0.0, 2.35, 44.59], [2.06, 1.09, 42.6], [4.13, 3.46, 42.52], [4.13, 5.88, 42.52], [2.06, 4.67, 40.53], [0.0, 7.08, 40.54], [4.13, 2.25, 40.54], [2.07, 1.06, 38.61], [-0.0, 3.51, 38.58], [4.13, 5.84, 38.58], [2.07, 4.66, 36.58], [4.13, 6.99, 36.53], [-0.0, 2.2, 36.63], [2.07, 1.1, 34.72], [4.13, 3.47, 34.65], [-0.0, 5.9, 34.38]], "largest_force_eV_per_A": 0.022}, "run_times": ["structure search with the learned potential PET-MAD and D3 (58 atoms): 76 s on 16 vCPUs (AMD EPYC).", "r²SCAN+rVV10 potentials and edges of a bulk crystal in our DFT code (5 atoms): 8 s on 16 vCPUs (Intel Xeon).", "HSE06 band edges of a bulk crystal in our DFT code (5 atoms): 12 s on 16 vCPUs (Intel Xeon).", "r²SCAN+rVV10 relaxation of a slab in our DFT code, 3 runs (18 to 58 atoms): 35 to 202 s each on 16 vCPUs (Intel Xeon).", "r²SCAN+rVV10 single point of a slab in our DFT code, 3 runs (18 to 58 atoms): 21 to 237 s each on 16 vCPUs (Intel Xeon)."]}